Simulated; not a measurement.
{"material": "Pnma SrRuO₃(100) on P-43m Cu₃TaS₄(110)", "family": "metals on semiconductors and insulators", "design": {"substrate": "Cu3TaS4", "film": "SrRuO3", "fit": 1}, "method": "One abrupt interface between two stoichiometric slabs in vacuum, at 0 K, with the film strained to the substrate. Indices are on the axes of each space group's standard setting. Each crystal was relaxed beforehand in r²SCAN+rVV10 in VASP. The learned potential PET-MAD ranked its faces and endings, and with D3 chose the arrangement, and but for magnetic metals and some other magnets set the film's thinning and inner displacements and each slab's far face, which DFT holds as they are. r²SCAN+rVV10 in our DFT code (PAW, 480 eV, dipole correction) relaxed up to 6 Å on each side of the interface, and the same atoms of each slab alone, for up to three pairs of endings. The values are those of the pair with the highest work of separation less the cost of its two cuts, which is the potential's less what the bare slabs gain in DFT. Band edges are those of the unstrained bulk crystals in HSE06, plus any spin–orbit shift from r²SCAN in VASP, lined up by the atoms' potentials in each slab's middle, and followed to the interface along any field there.", "check_against_measurements": {"summary": "The barriers were compared with published measurements on 249 pairs, whatever face was measured and with a pair's two barriers related by its measured gap, and were 0.45 eV off for electrons and 0.53 for holes (root mean square), with the largest misses on wide gaps. Their differences between two substrates under one metal beat predicting none, though for electrons only narrowly without the gaps of over 5 eV, but those between two metals on one substrate didn't: they were 0.44 eV off against 0.38, though 70% of those measured at 0.2 eV or more had the right sign. The works were compared with those of 62 pairs, mostly from liquid drops on ceramics or glass and then raised by 28% (the median by which the solid metals' calculated surface energies exceed their liquids' measured surface tensions), and were 0.76 J/m² too high on average, most of all on nitrides, SiC and diamond, and their differences were worse than predicting none (1.04 against 0.54 J/m²). The dipole is unchecked. Where two metals' barriers were calculated to differ by 0.65 eV or more, the measured difference was typically a third of that, so a ranking of metals is the calculation's, and may not hold in real contacts. The 25 electron barriers that were calculated at 0.6 eV or less, with 1.5 eV or more for holes, were 0.5 eV too low on average. About a fifth of the library was added after this comparison: most of its magnets, ordered alloys and semimetals, every crystal of over 24 atoms, and those with Pr, Nd or a noble gas. Eleven electron barriers with those metals, seven of them Cr's, were then 0.77 eV off, or 0.43 without Cr on BN, which was 2.2 eV too low. Three more were stopped unfinished.", "properties": {"electron barrier": {"bar": "missed, with an error in a change of substrate of 0.63 eV, against a bar of 0.40 and 1.31 for predicting no change", "least_change_taken_as_resolved": "0.65 eV"}, "hole barrier": {"bar": "missed, with an error in a change of substrate of 0.80 eV, against a bar of 0.40 and 1.71 for predicting no change", "least_change_taken_as_resolved": "0.8 eV"}}, "failed": {"a barrier's change between two metals on one substrate": "an error of 0.44 eV, against a bar of 0.40 and 0.38 for predicting no change", "work of separation": "an error in a change of 1.04 J/m², against a bar of 0.45 and 0.54 for predicting no change"}}, "known_limit": "Against measurements of liquid metals on crystals with a gap, this method's works of separation did worse than predicting no change. They are those of ideal, clean faces, and can be many times the measured ones, above all on diamond, SiC and nitrides.", "warnings": ["Nothing tests how far the two crystals would react in time, or whether this interface could be grown. Other faces, endings or oxygen contents can give very different values."], "caution": "Some of these results are doubtful; see the notes after them.", "substrate": {"formula": "Cu3TaS4", "space_group": "P-43m", "lattice_lengths_A": [5.448, 5.448, 5.448], "face": "(110)", "cells_in_the_ending": 1, "outer_planes_before_relaxing": "CuS, CuTaS₂ at 1.9 Å (the cut goes through a plane of Cu₂S₂, and leaves it partly filled, with CuS)", "on_the_relaxed_bare_face": "each element's outermost atom lies at a depth of 0.0 Å for S, 1.6 Å for Ta and 1.8 Å for Cu", "hse06_gap_eV": 2.85, "r2scan_rvv10_gap_without_spin_orbit_coupling_eV": 2.06, "spin_orbit_coupling_included": true, "bare_ionisation_energy_eV": 7.04, "bare_electron_affinity_eV": 4.19}, "film": {"formula": "SrRuO3", "space_group": "Pnma", "lattice_lengths_A": [5.531, 7.848, 5.568], "face": "(100)", "cells_in_the_ending": 1, "outer_planes_before_relaxing": "O, O at 0.3 Å, Sr₂Ru₂O₂ at 1.5 Å, O₂ at 2.8 Å (the cut goes through a plane of O₂, and leaves it partly filled, with O)", "on_the_relaxed_bare_face": "each element's outermost atom lies at a depth of 0.0 Å for O, 1.0 Å for Sr and 1.1 Å for Ru", "note": "The lattice lengths are the unstrained crystal's, and the bare levels the strained film's.", "bare_work_function_eV": 4.93}, "fit": "1 cell of SrRuO₃(100) on 1 of Cu₃TaS₄(110), with [001] along [001], in 42.0 Å² and 90 atoms; the film is strained by −1.8% and −2.2% in the plane and +2.2% along its normal", "values": {"electron_barrier_eV": 1.86, "hole_barrier_eV": 0.98, "work_of_separation_J_per_m2": 1.44, "shortest_distance_across_A": 1.87, "interface_dipole_eV": -1.13}, "standard_errors": {}, "definitions": {"electron_barrier_eV": "The substrate's conduction edge less the Fermi level.", "hole_barrier_eV": "The Fermi level less the substrate's valence edge.", "work_of_separation_J_per_m2": "The energy to part the interface into two relaxed slabs, with the film still strained.", "shortest_distance_across_A": "The shortest distance between an atom of the substrate and one of the film.", "interface_dipole_eV": "How far joining raises the film's levels against the substrate's, from where a common vacuum level puts them."}, "search": ["the learned potential PET-MAD, with D3's dispersion, relaxed 64 placings of 3 pairs of endings, and has a work of separation of 1.89 J/m² for this one", "Cu₃TaS₄ ends, before relaxing and in one cell of its face, in CuS, CuTaS₂ at 1.9 Å (the cut goes through a plane of Cu₂S₂, and leaves it partly filled, with CuS)", "SrRuO₃ ends, before relaxing and in one cell of its face, in O, O at 0.3 Å, Sr₂Ru₂O₂ at 1.5 Å, O₂ at 2.8 Å (the cut goes through a plane of O₂, and leaves it partly filled, with O)", "in the search, ferromagnetic SrRuO₃ kept its bulk's structure throughout"], "other_endings": ["in the same DFT with SrRuO₃ ending in O₂, Sr₂Ru₂O₂ at 1.2 Å, O₂ at 2.4 Å, O₂ at 2.8 Å, which ranks 0.13 J/m² behind: electron barrier 2.09 eV, hole barrier 0.76 eV, dipole −1.27 eV and work of separation 1.33 J/m², with a bare work function of 5.02 eV for SrRuO₃ and O–Cu nearest across (its joined cell's furthest atom, of Cu, moved 2.38 Å; less sure, for a rearranged joined cell, a rearranged bare slab and an unsettled relaxation)", "1 more pair of endings gave no result in DFT"], "bonding": "shortest distance across 1.87 Å (O–Cu, the film's atom first); contacts within 1.17 times their covalent radii and 0.7 Å of both atoms' shortest: O–Cu 2.4 per nm² at 1.87 Å, O–Ta 2.4 per nm² at 1.96 Å, Ru–S 2.4 per nm² at 2.31 Å, Sr–S 7.1 per nm² at 2.96–3.47 Å", "structure": {"cell_A": [[5.448, 0.0, 0.0], [0.0, 7.705, 0.0], [0.0, 0.0, 48.0]], "symbols": "Cu S Cu Ta S S S Cu Cu S Cu Ta S S S Cu Cu S Cu Ta S S S Cu Cu S Cu Ta S S S Cu Cu S Cu Ta S S S Cu O O Sr O Ru Ru O Sr O O O O Sr O Ru Ru O Sr O O O O Sr O Ru Ru O Sr O O O O Sr O Ru Ru O Sr O O O O Sr O Ru Ru O Sr O O", "substrate_atoms": 40, "positions_from_the_learned_potential_A": [[2.97, 6.0, 7.69], [4.17, 4.21, 7.24], [0.02, 3.92, 9.15], [2.74, 3.85, 9.05], [1.4, 5.8, 9.24], [1.37, 2.04, 9.1], [4.04, 3.8, 10.97], [2.65, 1.92, 11.01], [2.78, 5.72, 11.09], [4.05, 7.7, 11.09], [0.0, 0.0, 12.97], [2.72, 0.0, 12.97], [1.39, 1.89, 12.97], [1.39, 5.82, 12.97], [4.06, 0.0, 14.85], [2.72, 5.78, 14.89], [2.72, 1.93, 14.89], [4.06, 3.85, 14.93], [0.0, 3.85, 16.82], [2.72, 3.85, 16.82], [1.39, 5.74, 16.82], [1.39, 1.97, 16.82], [4.06, 3.85, 18.7], [2.72, 1.93, 18.74], [2.72, 5.78, 18.74], [4.06, 0.0, 18.79], [0.0, 0.0, 20.67], [2.72, 0.0, 20.67], [1.39, 1.89, 20.67], [1.39, 5.82, 20.67], [4.08, 0.0, 22.55], [2.73, 5.78, 22.61], [2.66, 1.92, 22.63], [3.82, 3.82, 22.67], [5.12, 2.87, 24.18], [2.43, 3.89, 24.75], [1.43, 5.98, 24.43], [1.47, 1.72, 24.52], [4.49, 4.27, 25.86], [3.24, 6.93, 25.26], [2.18, 0.37, 40.76], [4.9, 4.22, 40.43], [0.67, 2.08, 39.31], [3.08, 5.93, 39.21], [3.38, 0.15, 39.19], [3.38, 4.0, 39.19], [3.68, 2.08, 39.16], [0.64, 5.93, 39.06], [1.86, 3.78, 37.94], [1.86, 0.37, 37.94], [4.58, 4.22, 37.61], [4.58, 7.63, 37.61], [3.36, 2.08, 36.49], [0.96, 5.93, 36.38], [0.66, 0.15, 36.36], [0.66, 4.0, 36.36], [0.35, 2.08, 36.34], [3.4, 5.93, 36.23], [2.18, 3.78, 35.11], [2.18, 0.37, 35.11], [4.9, 4.22, 34.78], [4.9, 7.63, 34.78], [0.67, 2.08, 33.66], [3.08, 5.93, 33.55], [3.38, 0.15, 33.53], [3.38, 4.0, 33.53], [3.68, 2.08, 33.51], [0.64, 5.93, 33.41], [1.86, 3.78, 32.28], [1.86, 0.37, 32.28], [4.58, 4.22, 31.95], [4.58, 7.63, 31.95], [3.36, 2.08, 30.83], [0.96, 5.93, 30.73], [0.66, 0.15, 30.71], [0.66, 4.0, 30.71], [0.35, 2.08, 30.69], [3.4, 5.93, 30.58], [2.18, 3.78, 29.46], [2.18, 0.37, 29.46], [4.9, 4.22, 29.13], [4.9, 7.63, 29.13], [0.67, 2.08, 28.01], [3.08, 5.93, 27.9], [3.38, 0.15, 27.88], [3.38, 4.0, 27.88], [3.68, 2.08, 27.86], [0.64, 5.93, 27.75], [1.86, 3.78, 26.63], [4.58, 7.63, 26.3]], "relaxed_positions_A": [[2.97, 6.0, 7.69], [4.17, 4.21, 7.24], [0.02, 3.92, 9.15], [2.74, 3.85, 9.05], [1.4, 5.8, 9.24], [1.37, 2.04, 9.1], [4.04, 3.8, 10.97], [2.65, 1.92, 11.01], [2.78, 5.72, 11.09], [4.05, 7.7, 11.09], [0.0, 0.0, 12.97], [2.72, 0.0, 12.97], [1.39, 1.89, 12.97], [1.39, 5.82, 12.97], [4.06, 0.0, 14.85], [2.72, 5.78, 14.89], [2.72, 1.93, 14.89], [4.06, 3.85, 14.93], [0.0, 3.85, 16.82], [2.72, 3.85, 16.82], [1.39, 5.74, 16.82], [1.39, 1.97, 16.82], [4.06, 3.85, 18.7], [2.72, 1.93, 18.74], [2.72, 5.78, 18.74], [4.06, 0.0, 18.79], [0.0, 0.0, 20.67], [2.72, 0.0, 20.67], [1.39, 1.89, 20.67], [1.39, 5.82, 20.67], [4.08, 0.02, 22.55], [2.72, 5.82, 22.64], [2.67, 1.93, 22.66], [3.81, 3.86, 22.68], [5.1, 2.85, 24.12], [2.37, 3.91, 24.77], [1.42, 6.05, 24.47], [1.45, 1.73, 24.56], [4.46, 4.21, 25.87], [3.31, 6.81, 25.31], [2.16, 0.35, 40.73], [4.88, 4.2, 40.4], [0.66, 2.05, 39.28], [3.06, 5.91, 39.17], [3.36, 0.13, 39.15], [3.36, 3.98, 39.15], [3.66, 2.05, 39.13], [0.62, 5.91, 39.03], [1.84, 3.76, 37.9], [1.84, 0.35, 37.9], [4.57, 4.2, 37.57], [4.57, 7.61, 37.57], [3.34, 2.05, 36.45], [0.94, 5.91, 36.35], [0.64, 0.13, 36.33], [0.64, 3.98, 36.33], [0.34, 2.05, 36.3], [3.38, 5.91, 36.2], [2.16, 3.76, 35.08], [2.16, 0.35, 35.08], [4.88, 4.2, 34.75], [4.88, 7.61, 34.75], [0.66, 2.05, 33.63], [3.06, 5.91, 33.52], [3.36, 0.13, 33.5], [3.36, 3.98, 33.5], [3.66, 2.05, 33.48], [0.62, 5.91, 33.37], [1.82, 3.75, 32.28], [1.85, 0.37, 32.24], [4.54, 4.18, 31.92], [4.55, 7.63, 31.94], [3.33, 2.02, 30.82], [0.95, 5.92, 30.8], [0.66, 0.15, 30.68], [0.67, 4.0, 30.68], [0.35, 2.07, 30.59], [3.41, 5.9, 30.55], [2.22, 3.79, 29.54], [2.07, 0.36, 29.31], [5.03, 4.25, 29.07], [4.89, 7.51, 29.14], [0.69, 2.09, 27.92], [3.07, 5.9, 28.0], [3.46, 0.12, 27.87], [3.4, 3.99, 27.91], [3.65, 2.07, 27.98], [0.65, 5.96, 27.61], [1.83, 3.87, 26.65], [4.6, 7.65, 26.38]], "largest_force_eV_per_A": 0.186}, "notes_on_the_results": {"warnings": ["Cu₃TaS₄'s bare levels, and so the dipole, are those of its partly filled plane, and may be far from a real surface's. So may the line-up, where the crystals hardly bond.", "The joined cell has rearranged, moving an atom of Cu in Cu₃TaS₄ by 1.7 Å, and another search could end elsewhere.", "Alone, the slab of Cu₃TaS₄ has rearranged, moving an atom of Cu by 2.9 Å. Its bare levels are that slab's, and the work is measured against it."]}, "run_times": ["structure search with the learned potential PET-MAD and D3 (90 atoms): 242 s on 16 vCPUs (Intel Xeon).", "r²SCAN+rVV10 potentials and edges of a bulk crystal in our DFT code (8 atoms): 9 s on 16 vCPUs (AMD EPYC).", "HSE06 band edges of a bulk crystal in our DFT code (8 atoms): 15 s on 16 vCPUs (AMD EPYC).", "r²SCAN+rVV10 relaxation of a slab in our DFT code, 5 runs (40 to 90 atoms): 70 to 1,762 s each on 16 vCPUs (AMD EPYC).", "r²SCAN+rVV10 single point of a slab in our DFT code, 6 runs (40 to 90 atoms): 45 to 957 s each on 16 vCPUs (AMD EPYC).", "r²SCAN+rVV10 relaxation of a slab in our DFT code, 4 runs (50 to 90 atoms): 748 to 4,095 s each on 16 vCPUs (AMD EPYC)."]}